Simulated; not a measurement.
{"formula": "Mn4AlGe", "space_group": "Pmc2_1", "property": "a calculation that gave no result", "of": {"calculation": "magnetocrystalline anisotropy", "settings": {"functional": "r2SCAN", "self-consistent": false}}, "method": {"name": "magnetocrystalline anisotropy, for the crystal as relaxed in r²SCAN", "program": "dft"}, "notes": ["The remaining notes are on the crystal's structure and ground state.", "r²SCAN can give a metal moments that are too large, or that the real one lacks, and can choose the wrong order.", "r²SCAN's large moments on Mn made several metals' volumes over 5% too large in our tests."], "structure": {"cell": {"a": 3.874, "b": 8.13, "c": 5.394}, "sites": [["Mn", "2a", 0, -0.0006, 0], ["Mn", "2a", 0, 0.3325, 0.4631], ["Mn", "2b", 0.5, 0.1778, 0.7403], ["Mn", "2b", 0.5, 0.4849, 0.2096], ["Al", "2a", 0, 0.342, 0.9415], ["Ge", "2b", 0.5, 0.159, 0.2376]], "relaxed_in": "r²SCAN", "starting_structure": "a guess, made by putting other elements into another crystal's structure, and relaxing or resizing it with learned potentials"}, "ground_state": {"method": "r²SCAN", "program": "dft", "energy_above_hull_meV_per_atom": 39, "magnetic_order": "antiferromagnetic"}, "notes_on_the_results": {"notes": ["The anisotropy is not settled, since the spins' response to spin–orbit coupling comes out unstable. An unstable response may be the method's fault, or the calculated collinear order may be no minimum."]}, "run_times": {"this_calculation": ["r²SCAN single point with force-theorem magnetic anisotropy, stopped by an error, 3 runs (12 atoms, 256 k-points, spin-polarised): 1.8 to 3.4 min each on 16 vCPUs (AMD EPYC), summing to 7.8 min."]}}